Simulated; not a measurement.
{"material": "amorphous Si₄₈Y₄₄Ta₈ oxynitride with 30% N", "family": "silicate, aluminate and oxynitride glasses", "design": {"Al": 0, "Mg": 0, "Sr": 0, "La": 0, "Y": 44, "Sc": 0, "Ta": 8, "Ti": 0, "nitrogen": 30}, "nominal_atomic_percent": {"Si": 18.59, "Y": 17.04, "Ta": 3.1, "O": 42.9, "N": 18.38}, "method": "One small cell of this glass, which a learned potential quenched from the melt. r²SCAN in the DFT code relaxed the atoms without spin, in a cell whose volume the potential had set, and HSE06 was run on the result. A gap lies between a cell's highest filled and lowest empty levels at Γ, so tail and defect states count. The formation energy is from the elements' crystals and O₂ and N₂ molecules, with no correction. The quench is many orders of magnitude faster than any real melt's, and the glass has no hydrogen or pores, so a deposited film may be denser or lighter. This composition may crystallise, unmix or lose nitrogen when it is really melted.", "check_against_measurements": "None of these values has been checked against measurements.", "atoms_in_the_cell": {"N": 15, "O": 34, "Si": 14, "Ta": 3, "Y": 14}, "shows_crystalline_order": false, "formation_energy_ev_per_atom": -2.732, "r2scan_gap_ev": 3.568, "hse06_gap_ev": 4.465, "relaxation": {"converged": true, "steps": 13, "energy_change_ev": -0.315, "largest_force_left_ev_per_angstrom": 0.034}, "structure_from_the_learned_potential": {"cubic_cell_side_angstrom": 10.195, "positions_angstrom": {"N": [[9.941, 5.246, 4.646], [1.481, 7.495, 4.562], [0.511, 9.981, 3.485], [8.993, 7.73, 3.486], [1.662, 1.173, 0.436], [6.469, 3.213, 8.867], [3.55, 8.821, 7.463], [5.106, 0.188, 4.775], [5.476, 4.53, 3.204], [3.042, 0.914, 8.294], [3.799, 2.973, 10.038], [0.894, 7.856, 1.743], [5.648, 0.88, 7.31], [6.133, 0.356, 2.067], [0.598, 9.351, 8.134]], "O": [[8.604, 5.052, 7.551], [3.643, 7.494, 0.539], [9.852, 1.849, 1.898], [7.392, 0.739, 9.407], [3.98, 2.588, 5.448], [0.035, 2.362, 5.453], [8.844, 8.371, 6.63], [8.606, 9.589, 0.939], [5.195, 9.45, 9.435], [7.912, 10.164, 4.902], [0.313, 5.287, 0.925], [9.181, 7.178, 8.905], [8.372, 1.734, 7.348], [4.843, 7.054, 5.581], [3.524, 0.844, 2.6], [8.052, 3.093, 3.606], [0.645, 6.617, 6.985], [2.253, 4.938, 5.678], [5.119, 5.283, 10.175], [4.517, 8.527, 3.067], [9.088, 3.182, 9.774], [6.694, 7.755, 0.941], [2.986, 5.389, 2.131], [1.867, 0.224, 6.024], [7.37, 6.075, 5.095], [6.359, 2.87, 5.741], [4.428, 4.702, 7.774], [1.447, 2.945, 8.484], [1.861, 2.825, 3.027], [8.088, 5.415, 2.638], [2.067, 6.106, 9.271], [6.588, 7.001, 7.918], [7.78, 5.442, 9.921], [7.055, 3.416, 1.287]], "Si": [[8.641, 6.213, 4.101], [4.845, 10.147, 3.114], [4.465, 10.147, 8.152], [4.885, 3.972, 9.189], [7.607, 3.78, 10.001], [2.53, 2.053, 9.444], [1.087, 6.071, 5.405], [5.291, 1.6, 5.723], [10.024, 7.916, 7.63], [6.93, 1.696, 8.132], [2.132, 9.83, 7.553], [0.468, 8.244, 3.393], [7.022, 4.076, 2.788], [7.856, 6.19, 8.426]], "Ta": [[2.023, 6.541, 0.961], [1.514, 1.041, 2.361], [6.659, 9.622, 0.525]], "Y": [[3.406, 8.578, 5.119], [2.001, 2.718, 6.215], [4.875, 4.843, 5.518], [8.45, 3.559, 5.87], [9.726, 0.264, 5.964], [8.305, 0.699, 2.979], [9.702, 1.013, 9.837], [4.285, 6.875, 8.651], [5.049, 6.587, 1.952], [3.868, 3.32, 2.128], [0.327, 4.823, 8.901], [8.901, 7.212, 1.173], [10.15, 3.906, 2.694], [6.86, 8.241, 5.648]]}}, "structure_relaxed_by_dft": {"cubic_cell_side_angstrom": 10.195, "positions_angstrom": {"N": [[9.815, 5.354, 4.637], [1.573, 7.378, 4.448], [0.775, 9.9, 3.44], [9.125, 7.855, 3.33], [1.699, 1.095, 0.439], [6.433, 3.178, 8.891], [3.558, 8.884, 7.534], [5.123, 0.133, 4.819], [5.458, 4.596, 3.247], [3.017, 1.021, 8.234], [3.76, 2.999, 10.062], [0.978, 7.811, 1.602], [5.657, 0.876, 7.324], [6.292, 0.196, 2.147], [0.596, 9.385, 8.181]], "O": [[8.553, 5.068, 7.49], [3.679, 7.453, 0.394], [9.871, 1.723, 2.016], [7.447, 0.723, 9.399], [3.944, 2.512, 5.441], [0.048, 2.409, 5.49], [8.808, 8.447, 6.725], [8.665, 9.5, 0.828], [5.097, 9.751, 9.611], [7.944, 10.135, 4.957], [0.329, 5.229, 0.931], [9.219, 7.134, 8.894], [8.358, 1.782, 7.347], [4.615, 6.949, 5.905], [3.657, 0.906, 2.602], [8.071, 3.259, 3.622], [0.658, 6.726, 6.921], [2.135, 4.877, 5.708], [5.122, 5.279, 10.069], [4.49, 8.507, 3.094], [9.023, 3.136, 9.857], [6.714, 7.738, 0.865], [3.044, 5.407, 2.075], [1.819, 0.192, 6.06], [7.281, 6.517, 4.959], [6.328, 2.875, 5.718], [4.35, 4.542, 7.722], [1.325, 2.88, 8.574], [1.889, 2.863, 2.991], [8.015, 5.567, 2.617], [2.03, 6.02, 9.172], [6.594, 7.058, 7.966], [7.822, 5.418, 9.883], [6.964, 3.511, 1.317]], "Si": [[8.6, 6.414, 4.041], [4.912, 10.111, 3.139], [4.435, 0.029, 8.208], [4.857, 3.939, 9.167], [7.55, 3.773, 10.028], [2.505, 2.052, 9.484], [1.027, 6.064, 5.372], [5.292, 1.583, 5.719], [10.024, 7.953, 7.655], [6.938, 1.685, 8.16], [2.124, 9.857, 7.592], [0.651, 8.186, 3.257], [7.011, 4.186, 2.815], [7.857, 6.198, 8.408]], "Ta": [[2.093, 6.491, 0.852], [1.61, 1.063, 2.346], [6.679, 9.594, 0.506]], "Y": [[3.363, 8.565, 5.146], [2.017, 2.649, 6.317], [4.706, 4.787, 5.492], [8.431, 3.555, 5.828], [9.686, 0.321, 6.098], [8.597, 0.128, 2.98], [9.725, 0.998, 9.91], [4.186, 6.762, 8.431], [5.064, 6.613, 1.862], [3.928, 3.326, 2.114], [0.254, 4.766, 8.949], [8.974, 7.163, 1.107], [10.127, 3.869, 2.74], [6.754, 8.417, 5.879]]}}, "run_times": ["a learned potential's quench at 7 K/ps in LAMMPS, 4 melts to a run, 4 runs (398 to 400 atoms): 4,417 to 4,590 s each on 4 vCPUs (AMD EPYC).", "a learned potential's quench of 6 small cells in LAMMPS (83 atoms): 324 s on 4 vCPUs (AMD EPYC).", "r²SCAN relaxation, 6 runs (80 to 83 atoms): 30 to 75 s each on 16 vCPUs (AMD EPYC, Intel Xeon).", "r²SCAN single point, 6 runs (80 to 83 atoms): 7 to 14 s each on 16 vCPUs (AMD EPYC, Intel Xeon).", "HSE06 single point, 6 runs (80 to 83 atoms): 18 to 26 s each on 16 vCPUs (AMD EPYC)."]}